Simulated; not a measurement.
{"formula": "Ba2Ga2SiO7", "space_group": "P2_1", "property": "infrared spectrum", "method": {"name": "r²SCAN, from the harmonic vibrations at Γ and the Born charges", "program": "dft", "known_error": "In our tests of r²SCAN on 200 measured infrared and Raman lines of 41 crystals, half of the frequencies were within 1.6% and nine in ten within 7%, soft ones worst, but no intensity was compared with a measurement."}, "notes": ["By symmetry, the optical modes are 35A + 34B, seen in both Raman and infrared spectra.", "Only a few kinds of bond are examined in naming a mode's motion, so it may also stretch others.", "The lines are at their harmonic, transverse frequencies. Stability away from Γ wasn't calculated. Intensities are areas, averaged over directions and for a mole of the formula as it's written. A relative one has the largest as 100. Brackets give the direction of the field that is absorbed. Only the main shares of the kinetic energy are given.", "The remaining notes are on the crystal's structure and ground state.", "The gap in r²SCAN is typically 20 to 30% too narrow, by our tests."], "structure": {"cell": {"a": 5.602, "b": 8.142, "c": 8.146, "beta": 89.99}, "sites": [["Ba", "2a", 0.0022, 0, 0.0919], ["Ba", "2a", 0.0144, 0.6757, 0.4176], ["Ga", "2a", 0.4751, 0.4773, 0.6082], ["Ga", "2a", 0.4994, 0.3354, 0.2456], ["Si", "2a", 0.4616, 0.1953, 0.8902], ["O", "2a", 0.2064, 0.9796, 0.3869], ["O", "2a", 0.2531, 0.6953, 0.1038], ["O", "2a", 0.3129, 0.6654, 0.6808], ["O", "2a", 0.318, 0.4144, 0.4157], ["O", "2a", 0.3307, 0.2518, 0.0647], ["O", "2a", 0.3386, 0.0158, 0.8441], ["O", "2a", 0.3494, 0.3217, 0.7543]], "relaxed_in": "r²SCAN", "starting_structure": "a guess, made by putting other elements into another crystal's structure, and relaxing or resizing it with learned potentials"}, "values": {"infrared_active_lines": 69, "strongest_line_cm-1": 982, "its_intensity_km_per_mol": 724, "total_intensity_km_per_mol": 7076, "highest_polar_longitudinal_frequency_cm-1": 1021, "lines": [{"frequency_cm-1": 62, "symmetry": "A (∥ b)", "relative_intensity": 0, "raman_active": true, "kinetic_energy": "Ba 96%"}, {"frequency_cm-1": 76, "symmetry": "B (⊥ b)", "relative_intensity": 0, "raman_active": true, "kinetic_energy": "Ba 72%, O 16%"}, {"frequency_cm-1": 77, "symmetry": "A (∥ b)", "relative_intensity": 0, "raman_active": true, "kinetic_energy": "Ba 74%"}, {"frequency_cm-1": 94, "symmetry": "B (⊥ b)", "relative_intensity": 2, "raman_active": true, "kinetic_energy": "Ba 73%"}, {"frequency_cm-1": 96, "symmetry": "A (∥ b)", "relative_intensity": 0, "raman_active": true, "kinetic_energy": "Ba 94%"}, {"frequency_cm-1": 100, "symmetry": "A (∥ b)", "relative_intensity": 4, "raman_active": true, "kinetic_energy": "Ba 64%, Ga 23%"}, {"frequency_cm-1": 103, "symmetry": "B (⊥ b)", "relative_intensity": 2, "raman_active": true, "kinetic_energy": "Ba 83%"}, {"frequency_cm-1": 107, "symmetry": "A (∥ b)", "relative_intensity": 0, "raman_active": true, "kinetic_energy": "Ba 77%"}, {"frequency_cm-1": 114, "symmetry": "B (⊥ b)", "relative_intensity": 4, "raman_active": true, "kinetic_energy": "Ba 56%, Ga 22%, O 19%"}, {"frequency_cm-1": 115, "symmetry": "A (∥ b)", "relative_intensity": 3, "raman_active": true, "kinetic_energy": "Ba 55%, Ga 22%, O 20%"}, {"frequency_cm-1": 127, "symmetry": "B (⊥ b)", "relative_intensity": 1, "raman_active": true, "kinetic_energy": "Ga 50%, Ba 28%, O 18%"}, {"frequency_cm-1": 129, "symmetry": "A (∥ b)", "relative_intensity": 2, "raman_active": true, "kinetic_energy": "Ga 43%, Ba 32%, O 20%"}, {"frequency_cm-1": 139, "symmetry": "A (∥ b)", "relative_intensity": 0, "raman_active": true, "kinetic_energy": "Ga 63%, O 32%"}, {"frequency_cm-1": 143, "symmetry": "B (⊥ b)", "relative_intensity": 19, "raman_active": true, "kinetic_energy": "Ba 49%, Ga 32%, O 18%"}, {"frequency_cm-1": 157, "symmetry": "B (⊥ b)", "relative_intensity": 2, "raman_active": true, "kinetic_energy": "O 50%, Ga 21%, Ba 20%"}, {"frequency_cm-1": 160, "symmetry": "B (⊥ b)", "relative_intensity": 3, "raman_active": true, "kinetic_energy": "Ba 69%, O 19%"}, {"frequency_cm-1": 163, "symmetry": "A (∥ b)", "relative_intensity": 0, "raman_active": true, "kinetic_energy": "Ga 45%, O 38%"}, {"frequency_cm-1": 168, "symmetry": "A (∥ b)", "relative_intensity": 2, "raman_active": true, "kinetic_energy": "O 51%, Ga 31%"}, {"frequency_cm-1": 169, "symmetry": "B (⊥ b)", "relative_intensity": 2, "raman_active": true, "kinetic_energy": "O 45%, Ga 29%, Ba 22%"}, {"frequency_cm-1": 174, "symmetry": "A (∥ b)", "relative_intensity": 0, "raman_active": true, "kinetic_energy": "O 48%, Ga 35%"}, {"frequency_cm-1": 179, "symmetry": "B (⊥ b)", "relative_intensity": 8, "raman_active": true, "kinetic_energy": "Ga 52%, O 38%"}, {"frequency_cm-1": 196, "symmetry": "A (∥ b)", "relative_intensity": 8, "raman_active": true, "kinetic_energy": "O 64%, Ga 21%"}, {"frequency_cm-1": 203, "symmetry": "B (⊥ b)", "relative_intensity": 18, "raman_active": true, "kinetic_energy": "O 58%, Ga 32%"}, {"frequency_cm-1": 216, "symmetry": "A (∥ b)", "relative_intensity": 5, "raman_active": true, "kinetic_energy": "O 64%, Ga 22%"}, {"frequency_cm-1": 218, "symmetry": "B (⊥ b)", "relative_intensity": 0, "raman_active": true, "kinetic_energy": "O 88%"}, {"frequency_cm-1": 222, "symmetry": "A (∥ b)", "relative_intensity": 2, "raman_active": true, "kinetic_energy": "O 68%"}, {"frequency_cm-1": 228, "symmetry": "B (⊥ b)", "relative_intensity": 20, "raman_active": true, "kinetic_energy": "O 68%, Ga 15%"}, {"frequency_cm-1": 238, "symmetry": "A (∥ b)", "relative_intensity": 30, "raman_active": true, "kinetic_energy": "O 88%"}, {"frequency_cm-1": 239, "symmetry": "B (⊥ b)", "relative_intensity": 29, "raman_active": true, "kinetic_energy": "O 65%, Ga 25%"}, {"frequency_cm-1": 255, "symmetry": "A (∥ b)", "relative_intensity": 0, "raman_active": true, "kinetic_energy": "O 84%"}, {"frequency_cm-1": 266, "symmetry": "B (⊥ b)", "relative_intensity": 5, "raman_active": true, "kinetic_energy": "Ga 58%, O 34%"}, {"frequency_cm-1": 271, "symmetry": "A (∥ b)", "relative_intensity": 4, "raman_active": true, "kinetic_energy": "O 52%, Ga 42%"}, {"frequency_cm-1": 272, "symmetry": "B (⊥ b)", "relative_intensity": 7, "raman_active": true, "kinetic_energy": "O 84%"}, {"frequency_cm-1": 288, "symmetry": "A (∥ b)", "relative_intensity": 15, "raman_active": true, "kinetic_energy": "O 81%"}, {"frequency_cm-1": 294, "symmetry": "A (∥ b)", "relative_intensity": 27, "raman_active": true, "kinetic_energy": "O 86%"}, {"frequency_cm-1": 303, "symmetry": "B (⊥ b)", "relative_intensity": 10, "raman_active": true, "kinetic_energy": "O 85%"}, {"frequency_cm-1": 318, "symmetry": "B (⊥ b)", "relative_intensity": 5, "raman_active": true, "kinetic_energy": "O 71%, Ga 21%"}, {"frequency_cm-1": 326, "symmetry": "A (∥ b)", "relative_intensity": 24, "raman_active": true, "kinetic_energy": "O 79%, Ga 19%"}, {"frequency_cm-1": 326, "symmetry": "B (⊥ b)", "relative_intensity": 30, "raman_active": true, "kinetic_energy": "O 84%"}, {"frequency_cm-1": 349, "symmetry": "A (∥ b)", "relative_intensity": 5, "raman_active": true, "kinetic_energy": "O 74%, Ga 18%"}, {"frequency_cm-1": 372, "symmetry": "B (⊥ b)", "relative_intensity": 25, "raman_active": true, "kinetic_energy": "O 82%"}, {"frequency_cm-1": 444, "symmetry": "A (∥ b)", "relative_intensity": 14, "raman_active": true, "kinetic_energy": "O 92%"}, {"frequency_cm-1": 452, "symmetry": "B (⊥ b)", "relative_intensity": 5, "raman_active": true, "kinetic_energy": "O 92%"}, {"frequency_cm-1": 462, "symmetry": "A (∥ b)", "relative_intensity": 2, "raman_active": true, "kinetic_energy": "O 92%"}, {"frequency_cm-1": 470, "symmetry": "B (⊥ b)", "relative_intensity": 5, "raman_active": true, "kinetic_energy": "O 87%"}, {"frequency_cm-1": 475, "symmetry": "B (⊥ b)", "relative_intensity": 8, "raman_active": true, "kinetic_energy": "O 94%"}, {"frequency_cm-1": 478, "symmetry": "A (∥ b)", "relative_intensity": 1, "raman_active": true, "kinetic_energy": "O 75%, Ga 25%"}, {"frequency_cm-1": 485, "symmetry": "A (∥ b)", "relative_intensity": 2, "raman_active": true, "kinetic_energy": "O 83%, Ga 15%"}, {"frequency_cm-1": 494, "symmetry": "B (⊥ b)", "relative_intensity": 46, "raman_active": true, "kinetic_energy": "O 77%, Ga 22%"}, {"frequency_cm-1": 515, "symmetry": "A (∥ b)", "relative_intensity": 2, "raman_active": true, "kinetic_energy": "O 57%, Si 29%"}, {"frequency_cm-1": 525, "symmetry": "B (⊥ b)", "relative_intensity": 0, "raman_active": true, "kinetic_energy": "O 59%, Si 27%"}, {"frequency_cm-1": 532, "symmetry": "A (∥ b)", "relative_intensity": 0, "raman_active": true, "kinetic_energy": "O 62%, Si 29%"}, {"frequency_cm-1": 548, "symmetry": "B (⊥ b)", "relative_intensity": 9, "raman_active": true, "kinetic_energy": "O 64%, Si 28%"}, {"frequency_cm-1": 592, "symmetry": "B (⊥ b)", "relative_intensity": 42, "raman_active": true, "kinetic_energy": "O 78%, Si 16%"}, {"frequency_cm-1": 597, "symmetry": "A (∥ b)", "relative_intensity": 1, "raman_active": true, "kinetic_energy": "O 79%, Si 18%"}, {"frequency_cm-1": 629, "symmetry": "A (∥ b)", "relative_intensity": 57, "raman_active": true, "kinetic_energy": "O 88%"}, {"frequency_cm-1": 659, "symmetry": "B (⊥ b)", "relative_intensity": 55, "raman_active": true, "kinetic_energy": "O 90%"}, {"frequency_cm-1": 678, "symmetry": "B (⊥ b)", "relative_intensity": 43, "raman_active": true, "kinetic_energy": "O 85%"}, {"frequency_cm-1": 684, "symmetry": "A (∥ b)", "relative_intensity": 4, "raman_active": true, "kinetic_energy": "O 90%"}, {"frequency_cm-1": 688, "symmetry": "B (⊥ b)", "relative_intensity": 38, "raman_active": true, "kinetic_energy": "O 90%"}, {"frequency_cm-1": 697, "symmetry": "A (∥ b)", "relative_intensity": 8, "raman_active": true, "kinetic_energy": "O 88%"}, {"frequency_cm-1": 823, "symmetry": "A (∥ b)", "relative_intensity": 53, "raman_active": true, "kinetic_energy": "O 63%, Si 37%", "motion": "stretches Si–O"}, {"frequency_cm-1": 843, "symmetry": "B (⊥ b)", "relative_intensity": 27, "raman_active": true, "kinetic_energy": "O 84%", "motion": "stretches Si–O"}, {"frequency_cm-1": 856, "symmetry": "A (∥ b)", "relative_intensity": 23, "raman_active": true, "kinetic_energy": "O 88%", "motion": "stretches Si–O"}, {"frequency_cm-1": 886, "symmetry": "B (⊥ b)", "relative_intensity": 37, "raman_active": true, "kinetic_energy": "O 66%, Si 33%", "motion": "stretches Si–O"}, {"frequency_cm-1": 919, "symmetry": "B (⊥ b)", "relative_intensity": 34, "raman_active": true, "kinetic_energy": "O 76%, Si 23%", "motion": "stretches Si–O"}, {"frequency_cm-1": 921, "symmetry": "A (∥ b)", "relative_intensity": 35, "raman_active": true, "kinetic_energy": "O 77%, Si 23%", "motion": "stretches Si–O"}, {"frequency_cm-1": 982, "symmetry": "B (⊥ b)", "relative_intensity": 100, "raman_active": true, "kinetic_energy": "O 55%, Si 45%", "motion": "stretches Si–O"}, {"frequency_cm-1": 985, "symmetry": "A (∥ b)", "relative_intensity": 2, "raman_active": true, "kinetic_energy": "O 56%, Si 44%", "motion": "stretches Si–O"}]}, "ground_state": {"method": "r²SCAN", "program": "dft", "energy_above_hull_meV_per_atom": 0, "magnetic_order": "none"}, "notes_on_the_results": {"notes": ["The Born charges, as means over directions and each element's atoms, are 2.65 for Ba, 2.69 for Ga, 3.05 for Si and −1.96 for O. A line's dipole needn't follow from the mean Born charges, since their principal values run from 2.09 to 3.15 for Ga and from −2.81 to −1.40 for O."]}, "run_times": {"this_property": ["r²SCAN DFPT Γ-point phonons, permittivity and Born charges with their ground state (24 atoms, 24 k-points, further k-points of its own for the field's response): 75 s on 16 vCPUs (AMD EPYC)."]}}